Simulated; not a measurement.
{"material": "I4/mmm PbF₄(001) on P4/nmm SrTiN₂(001)", "family": "junctions of semiconductors and insulators", "design": {"substrate": "SrTiN2", "film": "PbF4", "fit": 1}, "method": "Our DFT code. r²SCAN+rVV10 with PAW at 480 eV and a dipole correction, on two stoichiometric slabs that meet at one interface, in vacuum. A metal's slab is about 12 Å thick, and another's about 18 to 22 Å, or less in the densest crystals. The learned potential PET-MAD, with D3, thins the strained film, relaxes each slab's far face, and searches the placings of a few stored endings. It moves a magnetic metal, and some other magnets, only as a whole, and those thin as a usual metal does. For up to three pairs of endings, DFT then relaxes up to 6 Å on each side of the interface, with the rest of the film rigid, and the same atoms of each slab alone. The values are those of the pair with the highest work of separation less the cost of its two cuts, which is the potential's less what the bare slabs gain in DFT. Band edges are the unstrained bulk crystals' in HSE06, plus spin–orbit shifts from r²SCAN in VASP where an element is as heavy as Cu (in a magnet, only with Se, Br, Te or I). They are lined up by the atoms' potentials in each slab's middle, and followed to the interface along any field there. Where a metal's carriers enter r²SCAN's own bands, they are read just behind the relaxed atoms. The crystals were relaxed once beforehand in VASP's r²SCAN+rVV10, and PET-MAD ranked their faces.", "check_against_measurements": {"summary": "The valence offsets were compared with published measurements on 103 pairs, whatever face was measured, and the conduction offsets on 40, many of them derived from measured gaps. They were 0.91 and 0.93 eV off (root mean square). Half of the valence offsets were within 0.38 eV, but 19 missed by over 1 eV, and the worst by 3.9 eV. Sorted afterwards, those with a face that is said to be made neutral by a partly filled plane, or with a warning of a field, did no better than predicting no change, and those with a gap of over 6 eV were about 1.2 eV off. The work and the dipole are unchecked. About a fifth of the library was added after this comparison: most of its magnets, ordered alloys and semimetals, every crystal of over 24 atoms, and those with Pr, Nd or a noble gas.", "properties": {"valence offset": {"bar": "missed, with a mean error in a change of 0.92 eV, against a bar of 0.35 and 1.76 for predicting no change", "least_change_taken_as_resolved": "0.95 eV"}, "conduction offset": {"bar": "missed, with a mean error in a change of 0.70 eV, against a bar of 0.35 and 1.42 for predicting no change", "least_change_taken_as_resolved": "0.95 eV"}}}, "known_limit": "Our DFT code often warns that a k-mesh, which is shifted off Γ, lacks the crystal's symmetry. For 107 bulk crystals with that warning, the HSE06 gaps were within 0.1 eV of VASP's. Its effect on the slabs is untested.", "no_result": "In the learned potential PET-MAD the two crystals' atoms mix at once, so the search found no abrupt interface.", "run_times": ["HSE06 band edges of a bulk crystal in our DFT code, 2 runs (5 to 8 atoms): 4 to 6 s each on 16 vCPUs (AMD EPYC).", "r²SCAN+rVV10 potentials and edges of a bulk crystal in our DFT code, 2 runs (5 to 8 atoms): 5 to 14 s each on 16 vCPUs (AMD EPYC)."]}